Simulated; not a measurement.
{"formula": "Ca4GeI4", "space_group": "C2/m", "property": "band gap", "method": {"name": "HSE06, without phonons or spin–orbit coupling, but for the values that name the coupling", "program": "dft", "known_error": "In our tests on 150 semiconductors to which it gave 1 to 4 eV, HSE06 missed the measured gap by 0.3 eV on average, and was up to about 1 eV too narrow in ionic ones."}, "notes": ["The change that spin–orbit coupling makes to the gap is from HSE06 made self-consistent with it.", "Coordinates of k are in the reciprocal axes of the conventional cell."], "structure": {"cell": {"a": 14.936, "b": 4.446, "c": 10.883, "beta": 120.13}, "sites": [["Ca", "4i", 0.18, 0, 0.2744], ["Ca", "4i", 0.4183, 0, 0.0866], ["Ge", "2a", 0, 0, 0], ["I", "4i", 0.1916, 0, 0.7949], ["I", "4i", 0.3919, 0, 0.5833]], "relaxed_in": "r²SCAN+rVV10", "starting_structure": "a guess, made by putting other elements into another crystal's structure, and relaxing or resizing it with learned potentials"}, "values": {"band_gap_eV": 1.11, "gap_type": "indirect", "valence_top_at": "Γ", "conduction_bottom_at": "zone-boundary point k = (1, 0, 0)", "least_direct_gap_eV": 1.2, "least_direct_gap_at": "zone-boundary point k = (1, 0, 0)", "band_gap_with_spin_orbit_eV": 1.1, "least_direct_gap_with_spin_orbit_eV": 1.2}, "ground_state": {"method": "r²SCAN+rVV10", "program": "dft", "energy_above_hull_meV_per_atom": 0, "band_gap_eV": 0.78, "band_gap_with_spin_orbit_eV": 0.78, "magnetic_order": "none"}, "run_times": {"this_property": ["HSE06 single point with band energies (9 atoms, 54 k-points, bands at 6 k-points): 33 s on 16 vCPUs (Intel Xeon).", "HSE06 single point (9 atoms, 16 k-points): 18 s on 16 vCPUs (Intel Xeon).", "HSE06+SOC single point (9 atoms, 16 k-points): 70 s on 16 vCPUs (Intel Xeon).", "Together these used 32 vCPU-minutes."]}}